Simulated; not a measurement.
{"formula": "Fr2AgCl4", "space_group": "P4/mmm", "property": "Bader charges", "method": {"name": "r²SCAN+rVV10, with Bader's analysis of the density", "program": "our DFT code", "known_error": "In our tests on over 100 crystals, our DFT code's and VASP's mean charges of an element differed by 0.01 e in the median, and by about 0.3 e at most, in perchlorates, where our DFT code's match a calculation with all the electrons."}, "notes": ["A Bader charge is not an oxidation state: in a salt it's usually smaller, and in an alloy it also counts how the atoms share the space.", "Our own script averages the atoms' charges, and gives any maximum of the density on a bond between two like atoms of a non-metal or metalloid to those atoms.", "The values leave out spin–orbit coupling.", "The remaining notes are on the crystal's structure and ground state.", "Nearly all the compounds of Fr from which the hull is built are copies of like elements' compounds, so a missing competing phase is likelier than usual.", "Without a U, the gap in r²SCAN+rVV10 of a compound with moments on an open d shell can be several times too narrow.", "r²SCAN+rVV10 can choose the wrong magnetic order, or give one to a crystal that really has none."], "values": {"mean_charges_e": {"Fr": 0.88, "Ag": 0.77, "Cl": -0.63}, "mean_basin_volumes_Å3": {"Fr": 42.0, "Ag": 24.0, "Cl": 34.0}}, "structure": {"cell": {"a": 7.764, "c": 4.562}, "sites": [["Fr", "2e", 0, 0.5, 0.5], ["Ag", "1a", 0, 0, 0], ["Cl", "4j", 0.2225, 0.2225, 0]], "relaxed_in": "r²SCAN+rVV10", "starting_structure": "a guess, made by putting other elements into another crystal's structure, with its cell estimated from like compounds, by learned potentials and a fit to DFT's volumes"}, "ground_state": {"method": "r²SCAN+rVV10", "program": "our DFT code", "energy_above_hull_meV_per_atom": 81, "magnetic_order": "antiferromagnetic"}, "notes_on_the_results": {"notes": ["The basins leave out 11% of the cell, where the density is under 0.001 electrons per bohr³."]}, "run_times": {"this_property": ["Our DFT code, r²SCAN+rVV10 single point with Bader charges (14 atoms, 4×4×4 k-mesh, spin-polarised): 49 s on 16 vCPUs (Intel Xeon)."]}}